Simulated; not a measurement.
{"property": "nucleation of a metal on a surface: a small cluster, flat against heaped", "metal": "Ti", "atoms": 5, "substrate": "bare θ-TaN(0001), ending in Ta", "series": ["Ti clusters on bare θ-TaN(0001), ending in Ta, by the number of atoms", "Clusters of 5 atoms on bare θ-TaN(0001), ending in Ta, by the metal", "Clusters of 5 Ti atoms, by the substrate"], "slab": "The slab was cut from the bulk crystal, with 7 atomic layers, and Ta outermost on both sides. The lowest 3 are held at the bulk's places. Its cell has 84 atoms. θ-TaN has the structure of WC, and isn't the usual hexagonal phase, ε. Barrier films are mostly cubic or amorphous.", "method": "Plane-wave PAW DFT, with a dipole correction, a 3×3 k-mesh and 0.15 eV of Gaussian smearing, from which the energies are extrapolated to none. PBEsol (cutoff 510 eV) chose the structures. r²SCAN+rVV10 (510 eV) and RPBE (510 eV) relaxed those again wherever they give a value, with no wider search. All are on r²SCAN+rVV10's lattice. In the DFT code each final energy had a search for lower electronic states with collinear spins, which doesn't try every magnetic order. There is no spin–orbit, zero-point or thermal term, and no vibrations were calculated. The free atom is in each method's lowest state, which needn't be the real atom's.", "search": "The learned potentials PET-MAD-S v1.6.0 and PET-OMat-S v1.0.0 (with D3) and a third one relaxed 470 random, grown and altered starts, and any that split or came within 4.3 Å of its periodic image was dropped. PBEsol at 450 eV on a 2×2 k-mesh shifted off Γ began to relax 21 of their low structures, and went on with 7, of which 3 had the full settings. A potential also chose some of the relaxations' steps, but every structure here ends on DFT's own forces (at most 0.06 eV/Å, or 0.08 in the other relaxed methods).", "definitions": "A cluster is heaped if an atom sits on top of others, or stands over 1.2 Å above one and clearly further from the slab, so an upright one counts. Any other is called flat, and can be tilted, puckered or even three-dimensional. Either may be a saddle. One under which a bond of the slab has parted counts apart, as reacted. Reactions, alloying and defects weren't searched for. But for their difference, the energies are of the lower of flat and heaped, and a positive binding is a gain.", "known_errors": "This method missed our own marks against measurements. In r²SCAN+rVV10, dimers' binding on metals had a median error of 47% (0.09 eV; always guessing the measured median gives 34%), too strong in 6 of 14, with the right sign in 10 of 11 changes over 0.1 eV. Lone atoms' binding, nearly all on metals, had a median error of 26% (0.53 eV; always guessing the measured median gives 15%), too strong in 21 of 26, with the right sign in 48 of 62 changes over 0.1 eV. Whether the flat cluster of six is the lower gave the observed wetting in 50 of 59 pairs, and wrongly said 'wets' in 9 and 'does not wet' in 0, while guessing that metals alone are wetted gets 50. No nitride, silica or passivated face was among these. A search of twice the effort from another seed, on 25 random pairs of this sort, ended over 0.1 eV lower for 8 of 129 structures and as much higher for 1 (by at most 1.2 eV, or 11% of that one's binding against free atoms). It found 6 forms that the first hadn't, and missed 3. With a denser mesh (and a metal one layer thicker) or a wider sheet, the binding per atom of 12 clusters of four against free atoms moved by at most 0.09 eV (2%). Heaped less flat moved by at most 0.11 eV (10% of its mean size), but for one case whose new search missed the lowest heap, by 2.0 eV.", "doubts": ["Some of these results are doubtful; see the notes after them."], "energies_eV": {"heaped less flat, for the whole cluster (positive if flat is lower)": {"PBEsol": 1.8}, "binding per atom, against lone adatoms": {"PBEsol": 0.21, "r²SCAN+rVV10": -0.13, "RPBE": 0.04}, "binding of the last atom, against a lone adatom": {"PBEsol": 0.37, "r²SCAN+rVV10": -0.11, "RPBE": 0.13}, "energy per atom over the bulk metal": {"PBEsol": -0.06, "r²SCAN+rVV10": -0.22, "RPBE": -0.09}, "binding per atom, against free atoms": {"PBEsol": 5.89, "r²SCAN+rVV10": 5.1, "RPBE": 4.9}, "binding against two clusters, of 3 and 2 atoms": {"PBEsol": 0.27, "r²SCAN+rVV10": 0.16, "RPBE": 0.1}}, "agreement_on_the_sign": {"binding per atom, against lone adatoms": "the methods disagree"}, "changes_of_form": ["In r²SCAN+rVV10 the heaped cluster became flat.", "In RPBE the heaped cluster became flat."], "structures_in_PBEsol": {"surface_cell_ang": [[10.15, 0.0], [-5.07, 8.79]], "flat": {"shape": "planar", "raised_atoms": 0, "distances_between_neighbours_ang": [2.6, 2.6, 2.72, 2.72, 2.76, 3.11, 3.11], "each_atom's_nearest_in_the_slab_ang": ["Ta 2.62, Ta 2.72, Ta 2.87", "Ta 2.74, Ta 2.74", "Ta 2.64, Ta 2.71", "Ta 2.64, Ta 2.71", "Ta 2.62, Ta 2.72, Ta 2.87"], "heights_over_the_clean_slab's_highest_atom_but_H_ang": [2.13, 2.31, 2.2, 2.2, 2.13], "largest_move_of_a_slab_atom_but_H_ang": 0.07, "bader_charge_e": 1.74, "atoms'_Hirshfeld_moments_muB": [0.0, 0.0, 0.0, 0.0, 0.0], "moment_of_the_cell_muB": 0.0, "work_function_eV": 3.09, "binding_within_the_cluster_lifted_off_and_frozen_eV": 11.36, "binding_of_that_frozen_cluster_to_the_slab_eV": 18.08, "distance_to_its_periodic_image_ang": 5.3, "atoms_from_its_middle_ang": ["Ti 2.32 -2.15 -0.07", "Ti -0.54 -0.94 0.11", "Ti 1.82 0.39 0.01", "Ti -0.57 1.77 0.01", "Ti -3.02 0.93 -0.07"], "nearest_slab_atoms_ang": ["Ta -4.49 1.12 -2.22", "Ta 3.21 -3.33 -2.22", "Ta 0.64 1.10 -2.24", "Ta 3.20 -0.42 -2.17", "Ta -1.96 2.57 -2.17", "Ta 0.66 -1.81 -2.20", "Ta -1.90 -0.33 -2.20", "Ta 3.17 2.59 -2.18", "Ta 0.65 4.04 -2.18"]}, "heaped": {"shape": "three-dimensional", "raised_atoms": 1, "distances_between_neighbours_ang": [2.38, 2.43, 2.49, 2.56, 2.72, 2.89, 3.06, 3.52], "each_atom's_nearest_in_the_slab_ang": ["Ta 2.63, Ta 2.70", "Ta 3.24", "Ta 2.50, Ta 2.82", "Ta 2.65, Ta 2.69", "Ta 2.51, Ta 2.77"], "heights_over_the_clean_slab's_highest_atom_but_H_ang": [2.16, 3.35, 2.16, 2.21, 2.18], "largest_move_of_a_slab_atom_but_H_ang": 0.17, "bader_charge_e": 1.48, "atoms'_Hirshfeld_moments_muB": [0.0, 0.0, 0.0, 0.0, 0.0], "moment_of_the_cell_muB": 0.0, "work_function_eV": 3.37, "binding_within_the_cluster_lifted_off_and_frozen_eV": 12.78, "binding_of_that_frozen_cluster_to_the_slab_eV": 14.86, "distance_to_its_periodic_image_ang": 6.0, "atoms_from_its_middle_ang": ["Ti -2.10 -0.36 -0.25", "Ti 0.16 -0.15 0.94", "Ti 0.35 -2.20 -0.25", "Ti -0.55 1.88 -0.21", "Ti 2.14 0.83 -0.23"], "nearest_slab_atoms_ang": ["Ta 0.71 -3.28 -2.47", "Ta 3.24 1.16 -2.47", "Ta -1.84 -1.82 -2.42", "Ta 0.71 2.66 -2.40", "Ta -1.87 1.20 -2.45", "Ta 0.60 -0.25 -2.27", "Ta -4.41 -0.32 -2.40", "Ta -1.82 4.10 -2.39"]}}, "lone_adatom": {"binding_against_the_free_atom_eV": {"PBEsol": 5.67, "r²SCAN+rVV10": 5.23, "RPBE": 4.86}, "in_PBEsol": {"each_atom's_nearest_in_the_slab_ang": ["Ta 2.69, Ta 2.70, Ta 2.70"], "heights_over_the_clean_slab's_highest_atom_but_H_ang": [2.05], "largest_move_of_a_slab_atom_but_H_ang": 0.04, "bader_charge_e": 0.48, "atoms'_Hirshfeld_moments_muB": [1.5], "moment_of_the_cell_muB": 1.7, "work_function_eV": 4.07}}, "free_atom's_unpaired_electrons": {"PBEsol": 4.0, "r²SCAN+rVV10": 4.0, "RPBE": 3.7}, "bulk_metal_cohesive_energy_eV": {"PBEsol": 5.82, "r²SCAN+rVV10": 4.88, "RPBE": 4.81}, "clean_slab_in_PBEsol": {"work_function_eV": 5.13}, "other_runs": "Those of the lone adatom, the clean slab and the other references are in this pair's record of two atoms, and each smaller cluster's in its own.", "notes_on_the_results": {"doubts": ["The program questioned the state or energy of the flat cluster of 4 in r²SCAN+rVV10 (unconfirmed_state) and the clean slab in r²SCAN+rVV10 (lower_energy_magnetic_state, unconfirmed_state).", "The clean slab is magnetic in r²SCAN+rVV10, which may be an artefact, and the energies there include whatever of that magnetism the metal quenches."]}, "run_times": ["relaxations with a learned potential, and not DFT, 5 runs (89 atoms): 1 to 17 s each on one shared H100.", "search for a cluster's structures on the learned potential PET-MAD-S v1.6.0 (89 atoms): 518 s on 8 vCPUs (Intel Xeon).", "search for a cluster's structures on the learned potential PET-OMat-S v1.0.0 (89 atoms): 819 s on 8 vCPUs (AMD EPYC).", "PBEsol points of a first look at a cluster, in the DFT code, 10 runs (89 atoms): 232 to 812 s each on 8 vCPUs (AMD EPYC, Intel Xeon).", "PBEsol points of a first look at a cluster (first steps chosen on PET-MAD-S v1.6.0, corrected to them), in the DFT code, 5 runs (89 atoms): 299 to 595 s each on 8 vCPUs (AMD EPYC).", "PBEsol points of a first look at a cluster (first steps chosen on PET-OMat-S v1.0.0, corrected to them), in the DFT code, 6 runs (89 atoms): 271 to 1,079 s each on 8 vCPUs (AMD EPYC, Intel Xeon).", "PBEsol points that relax a cluster (first steps chosen on PET-MAD-S v1.6.0, corrected to them), in the DFT code, 2 runs (89 atoms): 238 to 558 s each on 8 vCPUs (Intel Xeon).", "PBEsol points that relax a cluster, in the DFT code (89 atoms): 117 s on 8 vCPUs (Intel Xeon).", "PBEsol points that relax a cluster (first steps chosen on PET-OMat-S v1.0.0, corrected to them), in the DFT code (89 atoms): 417 s on 8 vCPUs (Intel Xeon).", "PBEsol points that relax a cluster, with the search for lower states (first steps chosen on PET-MAD-S v1.6.0, corrected to them), in the DFT code (89 atoms): 708 s on 16 vCPUs (AMD EPYC).", "PBEsol points that relax a cluster, with the search for lower states, in the DFT code (89 atoms): 890 s on 16 vCPUs (AMD EPYC).", "PBEsol points that relax a cluster, with the search for lower states (first steps chosen on PET-OMat-S v1.0.0, corrected to them), in the DFT code (89 atoms): 4,826 s on 16 vCPUs (Intel Xeon).", "r²SCAN+rVV10 points that relax a cluster, with the search for lower states (first steps chosen on PET-MAD-S v1.6.0, corrected to them), in the DFT code (89 atoms): 3,603 s on 16 vCPUs (Intel Xeon).", "RPBE points that relax a cluster, with the search for lower states (first steps chosen on PET-MAD-S v1.6.0, corrected to them), in the DFT code (89 atoms): 4,960 s on 16 vCPUs (AMD EPYC 9755).", "PBEsol single points of a cluster lifted off its slab, with the search for lower states, in the DFT code, 2 runs (5 atoms): 147 to 190 s each on 8 vCPUs (Intel Xeon).", "r²SCAN+rVV10 points that relax a cluster, with the search for lower states (first steps chosen on PET-OMat-S v1.0.0, corrected to them), in the DFT code (89 atoms): 5,921 s on 16 vCPUs (AMD EPYC).", "RPBE points that relax a cluster, with the search for lower states (first steps chosen on PET-OMat-S v1.0.0, corrected to them), in the DFT code (89 atoms): 3,766 s on 16 vCPUs (AMD EPYC).", "RPBE points that relax a cluster, with the search for lower states, in the DFT code (89 atoms): 2,160 s on 16 vCPUs (AMD EPYC)."]}